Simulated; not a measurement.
{"material": "P2₁/m NbSe₃(001) on I4₁/a CaWO₄(001)", "family": "metals on semiconductors and insulators", "design": {"substrate": "CaWO4", "film": "NbSe3", "fit": 1}, "method": "One abrupt interface between two stoichiometric slabs in vacuum, at 0 K, with the film strained to the substrate. Indices are on the axes of each space group's standard setting. Each crystal was relaxed beforehand in r²SCAN+rVV10 in VASP. The learned potential PET-MAD ranked its faces and endings, and with D3 chose the arrangement, and but for magnetic metals and some other magnets set the film's thinning and inner displacements and each slab's far face, which DFT holds as they are. r²SCAN+rVV10 in our DFT code (PAW, 480 eV, dipole correction) relaxed up to 6 Å on each side of the interface, and the same atoms of each slab alone, for up to three pairs of endings. The values are those of the pair whose joined cell has the lowest energy in that DFT, once their unlike far faces are allowed for. The joined cells have the same atoms, and what one far face costs more than another is taken from single points of the same method, on slabs as wide as one repeat of the ending, which have those far faces, as the potential relaxed them, under the same top. Band edges are those of the unstrained bulk crystals in HSE06, plus any spin–orbit shift, lined up by the atoms' potentials in each slab's middle, and followed to the interface along any field there. The spin–orbit shifts of CaWO₄ are from r²SCAN in VASP.", "check_against_measurements": {"summary": "The barriers were compared with published measurements on 249 pairs, whatever face was measured and with a pair's two barriers related by its measured gap, and were 0.45 eV off for electrons and 0.53 for holes (root mean square), with the largest misses on wide gaps. Their differences between two substrates under one metal beat predicting none, though for electrons only narrowly without the gaps of over 5 eV, but those between two metals on one substrate didn't: they were 0.44 eV off against 0.38, though 70% of those measured at 0.2 eV or more had the right sign. The works were compared with those of 62 pairs, mostly from liquid drops on ceramics or glass and then raised by 28% (the median by which the solid metals' calculated surface energies exceed their liquids' measured surface tensions), and were 0.76 J/m² too high on average, most of all on nitrides, SiC and diamond, and their differences were worse than predicting none (1.04 against 0.54 J/m²). The dipole is unchecked. Where two metals' barriers were calculated to differ by 0.65 eV or more, the measured difference was typically a third of that, so a ranking of metals is the calculation's, and may not hold in real contacts. The 25 electron barriers that were calculated at 0.6 eV or less, with 1.5 eV or more for holes, were 0.5 eV too low on average. About a fifth of the library was added after this comparison: most of its magnets, ordered alloys and semimetals, every crystal of over 24 atoms, and those with Pr, Nd or a noble gas. Eleven electron barriers with those metals, seven of them Cr's, were then 0.77 eV off, or 0.43 without Cr on BN, which was 2.2 eV too low. Three more were stopped unfinished.", "properties": {"electron barrier": {"bar": "missed, with an error in a change of substrate of 0.63 eV, against a bar of 0.40 and 1.31 for predicting no change", "least_change_taken_as_resolved": "0.65 eV"}, "hole barrier": {"bar": "missed, with an error in a change of substrate of 0.80 eV, against a bar of 0.40 and 1.71 for predicting no change", "least_change_taken_as_resolved": "0.8 eV"}}, "failed": {"a barrier's change between two metals on one substrate": "an error of 0.44 eV, against a bar of 0.40 and 0.38 for predicting no change", "work of separation": "an error in a change of 1.04 J/m², against a bar of 0.45 and 0.54 for predicting no change"}}, "known_limit": "Against measurements of liquid metals on crystals with a gap, this method's works of separation did worse than predicting no change. They are those of ideal, clean faces, and can be many times the measured ones, above all on diamond, SiC and nitrides. Our DFT code often warns that a k-mesh, which is shifted off Γ, lacks the crystal's symmetry. For 107 bulk crystals with that warning, the HSE06 gaps were within 0.1 eV of VASP's. Its effect on the slabs is untested.", "warnings": ["Nothing tests how far the two crystals would react in time, or whether this interface could be grown. Other faces, endings or oxygen contents can give very different values."], "caution": "Some of these results are doubtful; see the notes after them.", "substrate": {"formula": "CaWO4", "space_group": "I4_1/a", "lattice_lengths_A": [5.222, 5.222, 11.258], "face": "(001)", "cells_in_the_ending": 1, "outer_planes_before_relaxing": "O₂, CaW at 1.0 Å, O₂ at 2.0 Å, O₂ at 2.8 Å", "on_the_relaxed_bare_face": "each element's outermost atom lies at a depth of 0.0 Å for O, 1.0 Å for W and 1.0 Å for Ca", "hse06_gap_eV": 5.58, "r2scan_rvv10_gap_without_spin_orbit_coupling_eV": 4.54, "spin_orbit_coupling_included": true, "bare_ionisation_energy_eV": 8.59, "bare_electron_affinity_eV": 3.0}, "film": {"formula": "NbSe3", "space_group": "P2_1/m", "lattice_lengths_A": [10.082, 3.496, 15.575], "face": "(001)", "cells_in_the_ending": 1, "outer_planes_before_relaxing": "Se, Se₂ at 0.5 Å, Nb at 1.0 Å, Nb at 2.3 Å", "on_the_relaxed_bare_face": "each element's outermost atom lies at a depth of 0.0 Å for Se and 1.4 Å for Nb", "note": "The lattice lengths are the unstrained crystal's, and the bare levels the strained film's.", "bare_work_function_eV": 5.35}, "fit": "3 cells of NbSe₃(001) on 4 of CaWO₄(001), with [100] along [100], in 109.1 Å² and 240 atoms; the film is strained by +3.6% and −0.4% in the plane and −0.2% along its normal", "values": {"electron_barrier_eV": 2.46, "hole_barrier_eV": 3.12, "work_of_separation_J_per_m2": 0.24, "shortest_distance_across_A": 2.82, "interface_dipole_eV": -0.11}, "standard_errors": {}, "definitions": {"electron_barrier_eV": "The substrate's conduction edge less the Fermi level.", "hole_barrier_eV": "The Fermi level less the substrate's valence edge.", "work_of_separation_J_per_m2": "The energy to part the interface into two relaxed slabs, with the film still strained.", "shortest_distance_across_A": "The shortest distance between an atom of the substrate and one of the film.", "interface_dipole_eV": "How far joining raises the film's levels against the substrate's, from where a common vacuum level puts them."}, "search": ["the learned potential PET-MAD, with D3's dispersion, relaxed 32 placings of 2 pairs of endings, and has a work of separation of 0.29 J/m² for this one", "CaWO₄ ends, before relaxing and in one cell of its face, in O₂, CaW at 1.0 Å, O₂ at 2.0 Å, O₂ at 2.8 Å", "NbSe₃ ends, before relaxing and in one cell of its face, in Se, Se₂ at 0.5 Å, Nb at 1.0 Å, Nb at 2.3 Å"], "other_endings": ["in the same DFT with NbSe₃ ending in Se₃, Nb at 0.8 Å, Nb at 2.0 Å, Se₃ at 2.6 Å, which ranks 0.10 J/m² behind: electron barrier 1.09 eV, hole barrier 4.49 eV, dipole +0.40 eV and work of separation 0.33 J/m², with a bare work function of 4.49 eV for NbSe₃ and Nb–O nearest across (its joined cell's furthest atom, of O, moved 0.98 Å)"], "bonding": "shortest distance across 2.82 Å (Se–O, the film's atom first); contacts within 1.17 times their covalent radii and 0.7 Å of both atoms' shortest: Se–Ca 0.9 per nm² at 3.36 Å", "structure": {"cell_A": [[10.443, 0.0, 0.0], [0.0, 10.443, 0.0], [0.0, 0.0, 48.0]], "symbols": "O O Ca W O O O O Ca W O O O O Ca W O O O O Ca W O O O O Ca W O O O O Ca W O O O O Ca W O O O O Ca W O O O O Ca W O O O O Ca W O O O O Ca W O O O O Ca W O O O O Ca W O O O O Ca W O O O O Ca W O O O O Ca W O O O O Ca W O O O O Ca W O O O O Ca W O O O O Ca W O O O O Ca W O O O O Ca W O O O O Ca W O O O O Ca W O O O O Ca W O O O O Ca W O O O O Ca W O O O O Ca W O O Se Se Se Nb Nb Se Se Se Se Se Se Nb Nb Se Se Se Se Se Se Nb Nb Se Se Se Se Se Se Nb Nb Se Se Se Se Se Se Nb Nb Se Se Se Se Se Se Nb Nb Se Se Se Se Se Se Nb Nb Se Se Se Se Se Se Nb Nb Se Se Se Se Se Se Nb Nb Se Se Se", "substrate_atoms": 168, "positions_from_the_learned_potential_A": [[0.89, 4.07, 6.94], [4.33, 1.17, 6.94], [2.61, 2.61, 7.95], [10.44, 0.0, 7.93], [3.93, 4.31, 8.83], [1.29, 0.91, 8.83], [1.25, 3.47, 9.74], [3.97, 1.75, 9.74], [2.61, 0.0, 10.68], [10.44, 2.61, 10.69], [4.4, 3.86, 11.67], [0.82, 1.36, 11.67], [3.43, 1.35, 12.55], [1.79, 3.87, 12.55], [0.0, 0.0, 13.53], [2.61, 2.61, 13.53], [1.35, 1.79, 14.51], [3.87, 3.43, 14.51], [3.87, 0.82, 15.37], [1.35, 4.4, 15.37], [0.0, 2.61, 16.35], [2.61, 0.0, 16.35], [1.79, 1.26, 17.32], [3.43, 3.96, 17.32], [0.82, 3.96, 18.18], [4.4, 1.26, 18.18], [2.61, 2.61, 19.16], [0.0, 0.0, 19.16], [3.96, 4.4, 20.14], [1.26, 0.82, 20.14], [1.26, 3.44, 21.01], [4.0, 1.79, 21.03], [2.61, 0.0, 22.0], [0.0, 2.61, 21.97], [4.32, 3.87, 22.97], [0.85, 1.36, 22.93], [3.6, 1.37, 23.78], [1.74, 3.97, 23.84], [0.01, 0.02, 24.78], [2.72, 2.69, 24.68], [1.57, 1.78, 25.62], [3.86, 3.54, 25.74], [0.89, 9.29, 6.94], [4.33, 6.39, 6.94], [2.61, 7.83, 7.95], [10.44, 5.23, 7.93], [3.93, 9.54, 8.83], [1.29, 6.13, 8.83], [1.25, 8.69, 9.74], [3.97, 6.97, 9.74], [2.61, 5.22, 10.68], [10.44, 7.83, 10.69], [4.4, 9.08, 11.67], [0.82, 6.58, 11.67], [3.43, 6.57, 12.55], [1.79, 9.09, 12.55], [0.0, 5.22, 13.53], [2.61, 7.83, 13.53], [1.35, 7.01, 14.51], [3.87, 8.65, 14.51], [3.87, 6.04, 15.37], [1.35, 9.63, 15.37], [0.0, 7.83, 16.35], [2.61, 5.22, 16.35], [1.79, 6.48, 17.32], [3.43, 9.18, 17.32], [0.82, 9.18, 18.18], [4.4, 6.48, 18.18], [2.61, 7.83, 19.16], [0.0, 5.22, 19.16], [3.96, 9.63, 20.14], [1.26, 6.04, 20.14], [1.26, 8.65, 21.05], [3.97, 7.02, 21.03], [2.6, 5.24, 21.99], [0.0, 7.83, 22.01], [4.36, 9.09, 22.95], [0.85, 6.6, 23.0], [3.49, 6.55, 23.9], [1.72, 9.15, 23.9], [10.43, 5.16, 24.76], [2.59, 7.84, 24.8], [1.42, 6.98, 25.83], [3.77, 8.7, 25.78], [6.11, 4.07, 6.94], [9.55, 1.17, 6.94], [7.83, 2.61, 7.95], [5.22, 0.0, 7.93], [9.15, 4.31, 8.83], [6.51, 0.91, 8.83], [6.47, 3.47, 9.74], [9.19, 1.75, 9.74], [7.83, 0.0, 10.68], [5.22, 2.61, 10.69], [9.63, 3.86, 11.67], [6.04, 1.36, 11.67], [8.65, 1.35, 12.55], [7.01, 3.87, 12.55], [5.22, 0.0, 13.53], [7.83, 2.61, 13.53], [6.57, 1.79, 14.51], [9.09, 3.43, 14.51], [9.09, 0.82, 15.37], [6.57, 4.4, 15.37], [5.22, 2.61, 16.35], [7.83, 0.0, 16.35], [7.01, 1.26, 17.32], [8.65, 3.96, 17.32], [6.04, 3.96, 18.18], [9.63, 1.26, 18.18], [7.83, 2.61, 19.16], [5.22, 0.0, 19.16], [9.18, 4.4, 20.14], [6.48, 0.82, 20.14], [6.44, 3.43, 21.05], [9.18, 1.79, 21.01], [7.84, 10.43, 22.0], [5.22, 2.61, 22.04], [9.59, 3.85, 22.95], [6.13, 1.36, 22.97], [8.72, 1.27, 23.87], [6.87, 3.87, 23.82], [5.21, 10.42, 24.73], [7.76, 2.56, 24.71], [6.61, 1.71, 25.76], [8.91, 3.46, 25.68], [6.11, 9.29, 6.94], [9.55, 6.39, 6.94], [7.83, 7.83, 7.95], [5.22, 5.23, 7.93], [9.15, 9.54, 8.83], [6.51, 6.13, 8.83], [6.47, 8.69, 9.74], [9.19, 6.97, 9.74], [7.83, 5.22, 10.68], [5.22, 7.83, 10.69], [9.63, 9.08, 11.67], [6.04, 6.58, 11.67], [8.65, 6.57, 12.55], [7.01, 9.09, 12.55], [5.22, 5.22, 13.53], [7.83, 7.83, 13.53], [6.57, 7.01, 14.51], [9.09, 8.65, 14.51], [9.09, 6.04, 15.37], [6.57, 9.63, 15.37], [5.22, 7.83, 16.35], [7.83, 5.22, 16.35], [7.01, 6.48, 17.32], [8.65, 9.18, 17.32], [6.04, 9.18, 18.18], [9.63, 6.48, 18.18], [7.83, 7.83, 19.16], [5.22, 5.22, 19.16], [9.18, 9.63, 20.14], [6.48, 6.04, 20.14], [6.48, 8.65, 21.02], [9.19, 7.01, 21.05], [7.83, 5.21, 22.0], [5.22, 7.84, 22.0], [9.59, 9.07, 22.98], [6.07, 6.58, 22.96], [8.7, 6.49, 23.91], [6.93, 9.11, 23.86], [5.23, 5.25, 24.74], [7.82, 7.82, 24.77], [6.62, 6.98, 25.78], [8.98, 8.68, 25.76], [4.34, 1.88, 41.06], [1.38, 3.62, 40.79], [7.8, 1.87, 40.84], [6.02, 3.62, 40.04], [2.41, 1.88, 39.06], [0.43, 3.62, 38.66], [7.14, 1.88, 38.4], [4.15, 3.63, 38.17], [2.24, 1.88, 36.34], [5.87, 1.88, 35.94], [8.74, 3.63, 35.81], [3.96, 3.62, 35.3], [7.87, 1.88, 34.03], [3.12, 1.88, 33.53], [9.84, 3.62, 33.61], [6.04, 3.62, 33.25], [7.96, 1.88, 31.31], [4.14, 1.88, 30.84], [0.5, 3.57, 31.15], [6.15, 3.6, 30.49], [10.0, 1.9, 29.35], [5.21, 1.89, 28.69], [8.12, 3.59, 28.63], [0.8, 3.69, 27.89], [4.34, 8.84, 41.06], [1.38, 0.14, 40.79], [7.8, 8.84, 40.84], [6.02, 0.14, 40.04], [2.41, 8.85, 39.06], [0.43, 0.14, 38.66], [7.14, 8.84, 38.4], [4.15, 0.14, 38.17], [2.24, 8.85, 36.34], [5.87, 8.85, 35.94], [8.74, 0.14, 35.81], [3.96, 0.14, 35.3], [7.87, 8.84, 34.03], [3.12, 8.85, 33.53], [9.84, 0.14, 33.61], [6.04, 0.14, 33.25], [7.98, 8.86, 31.32], [4.21, 8.84, 30.83], [0.5, 0.18, 31.12], [6.15, 0.18, 30.48], [10.0, 9.0, 29.41], [5.35, 8.83, 28.7], [8.13, 0.17, 28.59], [0.79, 0.13, 27.88], [4.34, 5.36, 41.06], [1.38, 7.11, 40.79], [7.8, 5.36, 40.84], [6.02, 7.1, 40.04], [2.41, 5.36, 39.06], [0.43, 7.1, 38.66], [7.14, 5.36, 38.4], [4.15, 7.11, 38.17], [2.24, 5.36, 36.34], [5.87, 5.36, 35.94], [8.74, 7.11, 35.81], [3.96, 7.1, 35.3], [7.87, 5.36, 34.03], [3.12, 5.36, 33.53], [9.84, 7.1, 33.61], [6.04, 7.11, 33.25], [7.98, 5.35, 31.33], [4.19, 5.37, 30.84], [0.83, 7.11, 30.84], [6.2, 7.1, 30.49], [10.01, 5.22, 29.43], [5.34, 5.37, 28.7], [8.3, 7.09, 28.65], [1.23, 7.12, 28.5]], "relaxed_positions_A": [[0.89, 4.07, 6.94], [4.33, 1.17, 6.94], [2.61, 2.61, 7.95], [10.44, 0.0, 7.93], [3.93, 4.31, 8.83], [1.29, 0.91, 8.83], [1.25, 3.47, 9.74], [3.97, 1.75, 9.74], [2.61, 0.0, 10.68], [10.44, 2.61, 10.69], [4.4, 3.86, 11.67], [0.82, 1.36, 11.67], [3.43, 1.35, 12.55], [1.79, 3.87, 12.55], [0.0, 0.0, 13.53], [2.61, 2.61, 13.53], [1.35, 1.79, 14.51], [3.87, 3.43, 14.51], [3.87, 0.82, 15.37], [1.35, 4.4, 15.37], [0.0, 2.61, 16.35], [2.61, 0.0, 16.35], [1.79, 1.26, 17.32], [3.43, 3.96, 17.32], [0.82, 3.96, 18.18], [4.4, 1.26, 18.18], [2.61, 2.61, 19.16], [0.0, 0.0, 19.16], [3.96, 4.4, 20.14], [1.26, 0.82, 20.14], [1.25, 3.43, 20.99], [4.01, 1.79, 21.01], [2.62, 0.01, 21.98], [0.01, 2.6, 21.98], [4.34, 3.86, 22.95], [0.88, 1.37, 22.94], [3.61, 1.37, 23.77], [1.75, 3.95, 23.8], [0.04, 0.01, 24.79], [2.72, 2.68, 24.67], [1.58, 1.79, 25.66], [3.85, 3.55, 25.71], [0.89, 9.29, 6.94], [4.33, 6.39, 6.94], [2.61, 7.83, 7.95], [10.44, 5.23, 7.93], [3.93, 9.54, 8.83], [1.29, 6.13, 8.83], [1.25, 8.69, 9.74], [3.97, 6.97, 9.74], [2.61, 5.22, 10.68], [10.44, 7.83, 10.69], [4.4, 9.08, 11.67], [0.82, 6.58, 11.67], [3.43, 6.57, 12.55], [1.79, 9.09, 12.55], [0.0, 5.22, 13.53], [2.61, 7.83, 13.53], [1.35, 7.01, 14.51], [3.87, 8.65, 14.51], [3.87, 6.04, 15.37], [1.35, 9.63, 15.37], [0.0, 7.83, 16.35], [2.61, 5.22, 16.35], [1.79, 6.48, 17.32], [3.43, 9.18, 17.32], [0.82, 9.18, 18.18], [4.4, 6.48, 18.18], [2.61, 7.83, 19.16], [0.0, 5.22, 19.16], [3.96, 9.63, 20.14], [1.26, 6.04, 20.14], [1.24, 8.67, 21.0], [4.01, 7.01, 20.99], [2.62, 5.23, 21.96], [0.01, 7.83, 21.99], [4.34, 9.09, 22.95], [0.9, 6.59, 22.93], [3.63, 6.6, 23.7], [1.72, 9.16, 23.83], [10.48, 5.19, 24.74], [2.7, 7.86, 24.64], [1.6, 6.88, 25.59], [3.83, 8.7, 25.7], [6.11, 4.07, 6.94], [9.55, 1.17, 6.94], [7.83, 2.61, 7.95], [5.22, 0.0, 7.93], [9.15, 4.31, 8.83], [6.51, 0.91, 8.83], [6.47, 3.47, 9.74], [9.19, 1.75, 9.74], [7.83, 0.0, 10.68], [5.22, 2.61, 10.69], [9.63, 3.86, 11.67], [6.04, 1.36, 11.67], [8.65, 1.35, 12.55], [7.01, 3.87, 12.55], [5.22, 0.0, 13.53], [7.83, 2.61, 13.53], [6.57, 1.79, 14.51], [9.09, 3.43, 14.51], [9.09, 0.82, 15.37], [6.57, 4.4, 15.37], [5.22, 2.61, 16.35], [7.83, 0.0, 16.35], [7.01, 1.26, 17.32], [8.65, 3.96, 17.32], [6.04, 3.96, 18.18], [9.63, 1.26, 18.18], [7.83, 2.61, 19.16], [5.22, 0.0, 19.16], [9.18, 4.4, 20.14], [6.48, 0.82, 20.14], [6.45, 3.43, 21.01], [9.2, 1.78, 21.01], [7.85, 10.42, 21.99], [5.24, 2.6, 22.02], [9.59, 3.84, 22.95], [6.15, 1.36, 22.95], [8.76, 1.27, 23.85], [6.91, 3.87, 23.78], [5.25, 10.44, 24.7], [7.81, 2.57, 24.69], [6.66, 1.72, 25.74], [8.95, 3.47, 25.68], [6.11, 9.29, 6.94], [9.55, 6.39, 6.94], [7.83, 7.83, 7.95], [5.22, 5.23, 7.93], [9.15, 9.54, 8.83], [6.51, 6.13, 8.83], [6.47, 8.69, 9.74], [9.19, 6.97, 9.74], [7.83, 5.22, 10.68], [5.22, 7.83, 10.69], [9.63, 9.08, 11.67], [6.04, 6.58, 11.67], [8.65, 6.57, 12.55], [7.01, 9.09, 12.55], [5.22, 5.22, 13.53], [7.83, 7.83, 13.53], [6.57, 7.01, 14.51], [9.09, 8.65, 14.51], [9.09, 6.04, 15.37], [6.57, 9.63, 15.37], [5.22, 7.83, 16.35], [7.83, 5.22, 16.35], [7.01, 6.48, 17.32], [8.65, 9.18, 17.32], [6.04, 9.18, 18.18], [9.63, 6.48, 18.18], [7.83, 7.83, 19.16], [5.22, 5.22, 19.16], [9.18, 9.63, 20.14], [6.48, 6.04, 20.14], [6.45, 8.65, 21.02], [9.2, 7.01, 21.01], [7.85, 5.21, 21.98], [5.22, 7.82, 22.01], [9.59, 9.06, 22.97], [6.16, 6.59, 22.94], [8.77, 6.51, 23.85], [6.93, 9.1, 23.82], [5.26, 5.24, 24.7], [7.84, 7.8, 24.72], [6.68, 6.94, 25.72], [8.98, 8.67, 25.74], [4.23, 1.91, 41.13], [1.27, 3.66, 40.86], [7.69, 1.91, 40.92], [5.91, 3.65, 40.11], [2.3, 1.92, 39.14], [0.32, 3.66, 38.73], [7.03, 1.91, 38.47], [4.04, 3.66, 38.24], [2.13, 1.92, 36.41], [5.75, 1.92, 36.01], [8.63, 3.66, 35.89], [3.85, 3.66, 35.38], [7.76, 1.91, 34.11], [3.01, 1.91, 33.6], [9.73, 3.65, 33.68], [5.92, 3.66, 33.33], [7.84, 1.91, 31.39], [4.05, 1.91, 30.88], [0.35, 3.63, 31.23], [6.03, 3.65, 30.55], [9.89, 1.92, 29.44], [5.18, 1.92, 28.75], [8.03, 3.66, 28.68], [0.78, 3.71, 28.12], [4.23, 8.88, 41.13], [1.27, 0.18, 40.86], [7.69, 8.87, 40.92], [5.91, 0.17, 40.11], [2.3, 8.88, 39.14], [0.32, 0.17, 38.73], [7.03, 8.88, 38.47], [4.04, 0.18, 38.24], [2.13, 8.88, 36.41], [5.75, 8.88, 36.01], [8.63, 0.18, 35.89], [3.85, 0.17, 35.38], [7.76, 8.88, 34.11], [3.01, 8.88, 33.6], [9.73, 0.17, 33.68], [5.92, 0.18, 33.33], [7.83, 8.88, 31.4], [4.05, 8.88, 30.9], [0.35, 0.19, 31.2], [6.03, 0.18, 30.55], [9.88, 8.88, 29.5], [5.19, 8.87, 28.76], [8.03, 0.18, 28.66], [0.74, 0.17, 28.07], [4.23, 5.39, 41.13], [1.27, 7.14, 40.86], [7.69, 5.39, 40.92], [5.91, 7.13, 40.11], [2.3, 5.4, 39.14], [0.32, 7.14, 38.73], [7.03, 5.39, 38.47], [4.04, 7.14, 38.24], [2.13, 5.4, 36.41], [5.75, 5.4, 36.01], [8.63, 7.14, 35.89], [3.85, 7.14, 35.38], [7.76, 5.39, 34.11], [3.01, 5.4, 33.6], [9.73, 7.13, 33.68], [5.92, 7.14, 33.33], [7.83, 5.39, 31.4], [4.05, 5.4, 30.91], [0.35, 7.14, 31.26], [6.04, 7.13, 30.56], [9.89, 5.4, 29.52], [5.19, 5.4, 28.76], [8.06, 7.13, 28.7], [0.86, 7.15, 28.3]], "largest_force_eV_per_A": 0.047}, "notes_on_the_results": {"warnings": ["The comparison with measurements ranked the pairs of endings by their works of separation less the learned potential's costs of cutting their faces, and wasn't repeated with this ranking."]}, "run_times": ["structure search with the learned potential PET-MAD and D3 (240 atoms): 366 s on 16 vCPUs (Intel Xeon).", "r²SCAN+rVV10 potentials and edges of a bulk crystal in our DFT code (12 atoms): 8 s on 16 vCPUs (Intel Xeon).", "HSE06 band edges of a bulk crystal in our DFT code (12 atoms): 14 s on 16 vCPUs (AMD EPYC).", "r²SCAN+rVV10 relaxation of a slab in our DFT code, 6 runs (72 to 240 atoms): 91 to 3,841 s each on 16 vCPUs (AMD EPYC, Intel Xeon).", "r²SCAN+rVV10 single point of a slab in our DFT code, 2 runs (240 atoms): 565 to 608 s each on 60 vCPUs (Intel Xeon).", "r²SCAN+rVV10 single point of a slab in our DFT code, 3 runs (72 to 168 atoms): 125 to 355 s each on 16 vCPUs (Intel Xeon).", "r²SCAN+rVV10 single points of two or three slabs that differ in their far faces, for the ranking, in our DFT code (24 to 48 atoms): 308 s on 16 vCPUs (Intel Xeon).", "HSE06 band edges of CaWO₄, at listed points and over the zone, in our DFT code (12 atoms): 21 s on 16 vCPUs (AMD EPYC)."]}